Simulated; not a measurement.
{"material": "F-43m AlAs(110) on R-3 CrBr₃(0001)", "family": "junctions of semiconductors and insulators", "design": {"substrate": "CrBr3", "film": "AlAs", "fit": 1}, "method": "One abrupt interface between two stoichiometric slabs in vacuum, at 0 K, with the film strained to the substrate. Indices are on the axes of each space group's standard setting. Each crystal was relaxed beforehand in r²SCAN+rVV10 in VASP. The learned potential PET-MAD ranked its faces and endings, and with D3 chose the arrangement, and but for magnetic metals and some other magnets set the film's thinning and inner displacements and each slab's far face, which DFT holds as they are. r²SCAN+rVV10 in our DFT code (PAW, 480 eV, dipole correction) relaxed up to 6 Å on each side of the interface, and the same atoms of each slab alone, for up to three pairs of endings. The values are those of the pair with the highest work of separation less the cost of its two cuts, which is the potential's less what the bare slabs gain in DFT. Band edges are those of the unstrained bulk crystals in HSE06, plus any spin–orbit shift from r²SCAN in VASP, lined up by the atoms' potentials in each slab's middle, and followed to the interface along any field there.", "check_against_measurements": {"summary": "The valence offsets were compared with published measurements on 103 pairs, whatever face was measured, and the conduction offsets on 40, many of them derived from measured gaps. They were 0.91 and 0.93 eV off (root mean square). Half of the valence offsets were within 0.38 eV, but 19 missed by over 1 eV, and the worst by 3.9 eV. Sorted afterwards, those with a face that is said to be made neutral by a partly filled plane, or with a warning of a field, did no better than predicting no change, and those with a gap of over 6 eV were about 1.2 eV off. The work and the dipole are unchecked. About a fifth of the library was added after this comparison: most of its magnets, ordered alloys and semimetals, every crystal of over 24 atoms, and those with Pr, Nd or a noble gas.", "properties": {"valence offset": {"bar": "missed, with a mean error in a change of 0.92 eV, against a bar of 0.35 and 1.76 for predicting no change", "least_change_taken_as_resolved": "0.95 eV"}, "conduction offset": {"bar": "missed, with a mean error in a change of 0.70 eV, against a bar of 0.35 and 1.42 for predicting no change", "least_change_taken_as_resolved": "0.95 eV"}}}, "known_limit": "Our DFT code often warns that a k-mesh, which is shifted off Γ, lacks the crystal's symmetry. For 107 bulk crystals with that warning, the HSE06 gaps were within 0.1 eV of VASP's. Its effect on the slabs is untested.", "warnings": ["HSE06 can miss a magnet's gap by over 1 eV. It makes those of iron(III)'s and chromium(III)'s oxides too wide, and those of manganese(II)'s compounds too narrow.", "Nothing tests how far the two crystals would react in time, or whether this interface could be grown. Other faces, endings or oxygen contents can give very different values."], "substrate": {"formula": "CrBr3", "space_group": "R-3", "lattice_lengths_A": [6.324, 6.324, 18.365], "face": "(0001)", "cells_in_the_ending": 1, "outer_planes_before_relaxing": "Br₃, Cr₂ at 1.4 Å, Br₃ at 2.9 Å", "on_the_relaxed_bare_face": "each element's outermost atom lies at a depth of 0.0 Å for Br and 1.4 Å for Cr", "hse06_gap_eV": 3.0, "r2scan_rvv10_gap_without_spin_orbit_coupling_eV": 2.02, "spin_orbit_coupling_included": true, "bare_ionisation_energy_eV": 7.45, "bare_electron_affinity_eV": 4.45}, "film": {"formula": "AlAs", "space_group": "F-43m", "lattice_lengths_A": [5.667, 5.667, 5.667], "face": "(110)", "cells_in_the_ending": 1, "outer_planes_before_relaxing": "AlAs, AlAs at 2.0 Å", "on_the_relaxed_bare_face": "each element's outermost atom lies at a depth of 0.0 Å for As and 0.7 Å for Al", "note": "The lattice lengths are the unstrained crystal's, and the bare levels the strained film's.", "hse06_gap_eV": 1.98, "r2scan_rvv10_gap_without_spin_orbit_coupling_eV": 1.76, "spin_orbit_coupling_included": true, "bare_ionisation_energy_eV": 5.65, "bare_electron_affinity_eV": 3.67}, "fit": "8 cells of AlAs(110) on 5 of CrBr₃(0001), with [001] along [10-10], in 173.2 Å² and 264 atoms; the film is strained by −1.4% and −3.4% in the plane and +1.8% along its normal", "values": {"valence_offset_eV": 1.77, "conduction_offset_eV": 0.75, "work_of_separation_J_per_m2": 0.18, "shortest_distance_across_A": 3.58, "interface_dipole_eV": -0.03, "alignment": "staggered (type II), with the lower conduction edge in CrBr₃ and the higher valence edge in AlAs"}, "standard_errors": {}, "definitions": {"valence_offset_eV": "The film's valence edge less the substrate's.", "conduction_offset_eV": "The film's conduction edge less the substrate's.", "work_of_separation_J_per_m2": "The energy to part the interface into two relaxed slabs, with the film still strained.", "shortest_distance_across_A": "The shortest distance between an atom of the substrate and one of the film.", "interface_dipole_eV": "How far joining raises the film's levels against the substrate's, from where a common vacuum level puts them."}, "search": ["the learned potential PET-MAD, with D3's dispersion, relaxed 32 placings, and has a work of separation of 0.15 J/m² for this one", "CrBr₃ ends, before relaxing and in one cell of its face, in Br₃, Cr₂ at 1.4 Å, Br₃ at 2.9 Å", "AlAs ends, before relaxing and in one cell of its face, in AlAs, AlAs at 2.0 Å", "the potential has no spin, and was given Al in place of Cr", "in the search, magnetic CrBr₃ kept its bulk's structure throughout"], "other_endings": [], "bonding": "shortest distance across 3.58 Å (As–Br, the film's atom first); contacts within 1.17 times their covalent radii and 0.7 Å of both atoms' shortest: none", "magnetism": ["bulk CrBr₃ is ferromagnetic, with 3.0 µB on Cr and 3.0 µB for each formula unit, which came lowest from 8 collinear starts in VASP's r²SCAN before it was relaxed, though another nearly ties with it; longer and non-collinear orders weren't tried, and the real crystal's may differ", "in our DFT code's spheres, which differ from VASP's, its magnetic atoms nearest the interface have 2.8 µB on Cr, against 2.8 µB on Cr at the bare face; inside the slab they have 2.8 µB on Cr", "CrBr₃'s spin–orbit shifts are for one arbitrary direction of its spins", "with spins started as in the bulk, the joined cell has 90.0 µB, and its parts 90.0"], "moments_of_the_structures_atoms_bohr_magnetons": [-0.04, -0.04, -0.04, 2.85, 2.84, -0.04, -0.04, -0.04, -0.04, -0.04, -0.04, 2.85, 2.85, -0.04, -0.04, -0.04, -0.04, -0.04, -0.04, 2.85, 2.84, -0.04, -0.04, -0.04, -0.04, -0.04, -0.04, 2.85, 2.84, -0.04, -0.04, -0.04, -0.04, -0.04, -0.04, 2.85, 2.85, -0.04, -0.04, -0.04, -0.03, -0.04, -0.04, 2.85, 2.85, -0.04, -0.04, -0.04, -0.04, -0.04, -0.04, 2.85, 2.84, -0.04, -0.04, -0.04, -0.04, -0.04, -0.04, 2.85, 2.85, -0.04, -0.04, -0.04, -0.04, -0.04, -0.04, 2.85, 2.84, -0.04, -0.04, -0.04, -0.04, -0.04, -0.04, 2.85, 2.84, -0.04, -0.04, -0.04, -0.04, -0.04, -0.04, 2.85, 2.85, -0.04, -0.04, -0.04, -0.04, -0.04, -0.04, 2.85, 2.85, -0.04, -0.04, -0.04, -0.04, -0.04, -0.04, 2.85, 2.84, -0.04, -0.04, -0.04, -0.04, -0.04, -0.04, 2.85, 2.85, -0.04, -0.04, -0.04, -0.04, -0.04, -0.04, 2.85, 2.85, -0.04, -0.04, -0.04, -0.0, -0.0, -0.0, -0.0, -0.0, -0.0, -0.0, -0.0, -0.0, -0.0, -0.0, -0.0, 0.0, -0.0, -0.0, -0.0, -0.0, -0.0, -0.0, -0.0, -0.0, -0.0, -0.0, -0.0, -0.0, -0.0, -0.0, -0.0, -0.0, -0.0, 0.0, -0.0, -0.0, -0.0, -0.0, -0.0, -0.0, -0.0, -0.0, -0.0, -0.0, -0.0, -0.0, -0.0, -0.0, -0.0, -0.0, -0.0, 0.0, -0.0, 0.0, -0.0, 0.0, -0.0, -0.0, -0.0, -0.0, -0.0, -0.0, -0.0, -0.0, -0.0, -0.0, -0.0, -0.0, -0.0, 0.0, -0.0, -0.0, -0.0, -0.0, -0.0, -0.0, -0.0, -0.0, -0.0, -0.0, -0.0, -0.0, -0.0, -0.0, -0.0, -0.0, -0.0, -0.0, -0.0, -0.0, -0.0, -0.0, -0.0, -0.0, -0.0, -0.0, -0.0, -0.0, -0.0, -0.0, -0.0, -0.0, -0.0, -0.0, -0.0, 0.0, -0.0, 0.0, -0.0, -0.0, -0.0, -0.0, -0.0, -0.0, -0.0, -0.0, -0.0, -0.0, -0.0, -0.0, -0.0, -0.0, -0.0, 0.0, -0.0, -0.0, -0.0, -0.0, -0.0, -0.0, -0.0, -0.0, -0.0, 0.0, -0.0, -0.0, -0.0, -0.0, -0.0, -0.0, -0.0, 0.0, -0.0, -0.0, -0.0, -0.0, -0.0], "structure": {"cell_A": [[0.0, 10.954, 0.0], [-15.811, -5.477, 0.0], [0.0, 0.0, 50.4]], "symbols": "Br Br Br Cr Cr Br Br Br Br Br Br Cr Cr Br Br Br Br Br Br Cr Cr Br Br Br Br Br Br Cr Cr Br Br Br Br Br Br Cr Cr Br Br Br Br Br Br Cr Cr Br Br Br Br Br Br Cr Cr Br Br Br Br Br Br Cr Cr Br Br Br Br Br Br Cr Cr Br Br Br Br Br Br Cr Cr Br Br Br Br Br Br Cr Cr Br Br Br Br Br Br Cr Cr Br Br Br Br Br Br Cr Cr Br Br Br Br Br Br Cr Cr Br Br Br Br Br Br Cr Cr Br Br Br Al As Al As Al As Al As Al As Al As Al As Al As Al As Al As Al As Al As Al As Al As Al As Al As Al As Al As Al As Al As Al As Al As Al As Al As Al As Al As Al As Al As Al As Al As Al As Al As Al As Al As Al As Al As Al As Al As Al As Al As Al As Al As Al As Al As Al As Al As Al As Al As Al As Al As Al As Al As Al As Al As Al As Al As Al As Al As Al As Al As Al As Al As Al As Al As Al As Al As Al As Al As Al As Al As Al As Al As", "substrate_atoms": 120, "positions_from_the_learned_potential_A": [[-11.53, 1.92, 7.51], [-8.55, 0.0, 7.51], [-8.38, 3.55, 7.51], [-12.65, 3.65, 8.94], [-9.49, 1.83, 8.95], [-10.6, 3.55, 10.38], [-13.59, 5.47, 10.38], [-13.76, 1.93, 10.38], [-8.37, 0.1, 13.63], [-8.55, 3.66, 13.63], [-11.54, 1.72, 13.63], [-9.49, 1.83, 15.06], [-9.49, 5.48, 15.07], [-7.44, 1.73, 16.5], [-10.42, 3.65, 16.5], [-10.59, 0.1, 16.5], [-14.69, 3.75, 19.76], [-11.71, 1.83, 19.76], [-11.54, 5.37, 19.76], [-12.65, 0.0, 21.19], [-12.65, 3.65, 21.19], [-13.76, 5.38, 22.63], [-13.59, 1.82, 22.63], [-10.59, 3.75, 22.63], [-5.21, 1.92, 7.51], [-2.22, 0.0, 7.51], [-2.05, 3.55, 7.51], [-6.32, 3.65, 8.94], [-3.16, 1.83, 8.95], [-4.28, 3.55, 10.38], [-7.26, 5.47, 10.38], [-7.43, 1.93, 10.38], [-2.05, 0.1, 13.63], [-2.22, 3.66, 13.63], [-5.22, 1.72, 13.63], [-3.16, 1.83, 15.06], [-3.16, 5.48, 15.07], [-1.12, 1.73, 16.5], [-4.1, 3.65, 16.5], [-4.27, 0.1, 16.5], [-8.37, 3.75, 19.76], [-5.39, 1.83, 19.76], [-5.22, 5.37, 19.76], [-6.32, 0.0, 21.19], [-6.32, 3.65, 21.19], [-7.44, 5.38, 22.63], [-7.26, 1.82, 22.63], [-4.27, 3.75, 22.63], [-8.37, 7.4, 7.51], [-5.39, 5.48, 7.51], [-5.22, 9.03, 7.51], [-9.49, -1.83, 8.94], [-6.32, 7.3, 8.95], [-7.44, -1.92, 10.38], [-10.42, -0.0, 10.38], [-10.59, -3.55, 10.38], [-5.21, 5.57, 13.63], [-5.39, -1.82, 13.63], [-8.38, 7.2, 13.63], [-6.32, 7.3, 15.06], [-6.32, -0.0, 15.07], [-4.28, 7.21, 16.5], [-7.26, -1.83, 16.5], [-7.43, 5.58, 16.5], [-11.53, -1.73, 19.76], [-8.55, 7.31, 19.76], [-8.38, -0.1, 19.76], [-9.49, 5.48, 21.19], [-9.49, -1.83, 21.19], [-10.6, -0.1, 22.63], [-10.42, 7.3, 22.63], [-7.43, -1.72, 22.63], [-14.69, -3.55, 7.51], [-11.71, 5.48, 7.51], [-11.54, -1.93, 7.51], [-15.81, -1.83, 8.94], [-12.65, -3.65, 8.95], [-13.76, -1.92, 10.38], [-0.94, 5.47, 10.38], [-1.11, 1.93, 10.38], [-11.53, 5.57, 13.63], [-11.71, -1.82, 13.63], [-14.7, -3.75, 13.63], [-12.65, -3.65, 15.06], [-12.65, -0.0, 15.07], [-10.6, 7.21, 16.5], [-13.59, -1.83, 16.5], [-13.76, 5.58, 16.5], [-2.05, 3.75, 19.76], [-14.87, -3.65, 19.76], [-14.7, -0.1, 19.76], [-15.81, -5.48, 21.19], [-0.0, 3.65, 21.19], [-1.12, 5.38, 22.63], [-0.94, 1.82, 22.63], [-13.76, -1.72, 22.63], [-2.05, 7.4, 7.51], [-14.87, 0.0, 7.51], [-14.7, 3.55, 7.51], [-3.16, 9.13, 8.94], [-0.0, 7.3, 8.95], [-1.12, 9.03, 10.38], [-4.1, -0.0, 10.38], [-4.27, 7.41, 10.38], [-14.69, 0.1, 13.63], [-14.87, 3.66, 13.63], [-2.05, 7.2, 13.63], [-15.81, 1.83, 15.06], [-0.0, 10.95, 15.07], [-13.76, 1.73, 16.5], [-0.94, 9.12, 16.5], [-1.11, 5.58, 16.5], [-5.21, -1.73, 19.76], [-2.22, 7.31, 19.76], [-2.05, -0.1, 19.76], [-3.16, 5.48, 21.19], [-3.16, 9.13, 21.19], [-4.28, -0.1, 22.63], [-4.1, 7.3, 22.63], [-1.11, 9.23, 22.63], [-5.13, 4.32, 42.19], [-7.1, -2.31, 42.89], [-7.1, 7.52, 40.71], [-5.12, 6.11, 40.57], [-5.12, 4.75, 38.54], [-7.1, -2.14, 38.59], [-7.1, 7.51, 36.53], [-5.12, 6.11, 36.53], [-5.12, 4.77, 34.5], [-7.1, -2.11, 34.5], [-7.1, 7.51, 32.46], [-5.12, 6.11, 32.46], [-5.12, 4.75, 30.44], [-7.1, -2.13, 30.41], [-7.09, 7.52, 28.3], [-5.11, 6.11, 28.42], [-5.12, 4.33, 26.8], [-7.1, -2.33, 26.13], [-5.13, -1.15, 42.19], [-7.1, 3.17, 42.89], [-7.1, 2.04, 40.71], [-5.12, 0.63, 40.57], [-5.12, -0.73, 38.54], [-7.1, 3.34, 38.59], [-7.1, 2.03, 36.53], [-5.12, 0.63, 36.53], [-5.12, -0.71, 34.5], [-7.1, 3.37, 34.5], [-7.1, 2.03, 32.46], [-5.12, 0.63, 32.46], [-5.12, -0.73, 30.44], [-7.1, 3.34, 30.4], [-7.1, 2.05, 28.28], [-5.12, 0.64, 28.41], [-5.12, -1.15, 26.8], [-7.1, 3.18, 26.11], [-9.08, 4.32, 42.19], [-11.05, -2.31, 42.89], [-11.05, -3.43, 40.71], [-9.08, 6.11, 40.57], [-9.07, 4.75, 38.54], [-11.05, -2.14, 38.59], [-11.05, -3.45, 36.53], [-9.07, 6.11, 36.53], [-9.07, 4.77, 34.5], [-11.05, -2.11, 34.5], [-11.05, -3.45, 32.46], [-9.07, 6.11, 32.46], [-9.08, 4.75, 30.45], [-11.05, -2.13, 30.4], [-11.06, -3.42, 28.28], [-9.08, 6.12, 28.42], [-9.08, 4.33, 26.81], [-11.06, -2.3, 26.1], [-9.08, -1.15, 42.19], [-11.05, 3.17, 42.89], [-11.05, 2.04, 40.71], [-9.08, 0.63, 40.57], [-9.07, -0.73, 38.54], [-11.05, 3.34, 38.59], [-11.05, 2.03, 36.53], [-9.07, 0.63, 36.53], [-9.07, -0.71, 34.5], [-11.05, 3.37, 34.5], [-11.05, 2.03, 32.46], [-9.07, 0.63, 32.46], [-9.07, -0.73, 30.44], [-11.05, 3.35, 30.41], [-11.05, 2.04, 28.3], [-9.07, 0.64, 28.42], [-9.08, -1.16, 26.81], [-11.06, 3.15, 26.12], [-13.03, 4.32, 42.19], [-15.01, -2.31, 42.89], [-15.0, -3.43, 40.71], [-13.03, 6.11, 40.57], [-13.03, 4.75, 38.54], [-15.0, -2.14, 38.59], [-15.0, -3.45, 36.53], [-13.03, 6.11, 36.53], [-13.03, 4.77, 34.5], [-15.0, -2.11, 34.5], [-15.0, -3.45, 32.46], [-13.03, 6.11, 32.46], [-13.03, 4.75, 30.44], [-15.0, -2.14, 30.4], [-15.0, -3.43, 28.28], [-13.03, 6.11, 28.41], [-13.03, 4.32, 26.8], [-15.0, -2.31, 26.1], [-13.03, -1.15, 42.19], [-15.01, 3.17, 42.89], [-15.0, 2.04, 40.71], [-13.03, 0.63, 40.57], [-13.03, -0.73, 38.54], [-15.0, 3.34, 38.59], [-15.0, 2.03, 36.53], [-13.03, 0.63, 36.53], [-13.03, -0.71, 34.5], [-15.0, 3.37, 34.5], [-15.0, 2.03, 32.46], [-13.03, 0.63, 32.46], [-13.03, -0.73, 30.45], [-15.0, 3.34, 30.4], [-15.0, 2.05, 28.28], [-13.03, 0.64, 28.42], [-13.03, -1.14, 26.8], [-15.01, 3.17, 26.09], [-1.17, 9.8, 42.19], [-3.15, 3.17, 42.89], [-3.15, 2.04, 40.71], [-1.17, 0.63, 40.57], [-1.17, 10.22, 38.54], [-3.15, 3.34, 38.59], [-3.15, 2.03, 36.53], [-1.17, 0.63, 36.53], [-1.17, 10.24, 34.5], [-3.15, 3.37, 34.5], [-3.15, 2.03, 32.46], [-1.17, 0.63, 32.46], [-1.17, 10.23, 30.44], [-3.14, 3.34, 30.4], [-3.14, 2.05, 28.29], [-1.17, 0.64, 28.42], [-1.17, 9.81, 26.79], [-3.14, 3.16, 26.1], [-1.17, 4.32, 42.19], [-3.15, 8.65, 42.89], [-3.15, 7.52, 40.71], [-1.17, 6.11, 40.57], [-1.17, 4.75, 38.54], [-3.15, 8.82, 38.59], [-3.15, 7.51, 36.53], [-1.17, 6.11, 36.53], [-1.17, 4.77, 34.5], [-3.15, 8.85, 34.5], [-3.15, 7.51, 32.46], [-1.17, 6.11, 32.46], [-1.17, 4.75, 30.44], [-3.15, 8.82, 30.4], [-3.14, 7.53, 28.28], [-1.17, 6.11, 28.41], [-1.17, 4.33, 26.8], [-3.14, 8.66, 26.1]], "relaxed_positions_A": [[-11.53, 1.92, 7.51], [-8.55, 0.0, 7.51], [-8.38, 3.55, 7.51], [-12.65, 3.65, 8.94], [-9.49, 1.83, 8.95], [-10.6, 3.55, 10.38], [-13.59, 5.47, 10.38], [-13.76, 1.93, 10.38], [-8.37, 0.1, 13.63], [-8.55, 3.66, 13.63], [-11.54, 1.72, 13.63], [-9.49, 1.83, 15.06], [-9.49, 5.48, 15.07], [-7.44, 1.73, 16.5], [-10.42, 3.65, 16.5], [-10.59, 0.1, 16.5], [-14.7, 3.75, 19.76], [-11.71, 1.83, 19.76], [-11.55, 5.38, 19.75], [-12.65, 0.0, 21.19], [-12.65, 3.65, 21.2], [-13.76, 5.38, 22.64], [-13.58, 1.82, 22.64], [-10.59, 3.76, 22.61], [-5.21, 1.92, 7.51], [-2.22, 0.0, 7.51], [-2.05, 3.55, 7.51], [-6.32, 3.65, 8.94], [-3.16, 1.83, 8.95], [-4.28, 3.55, 10.38], [-7.26, 5.47, 10.38], [-7.43, 1.93, 10.38], [-2.05, 0.1, 13.63], [-2.22, 3.66, 13.63], [-5.22, 1.72, 13.63], [-3.16, 1.83, 15.06], [-3.16, 5.48, 15.07], [-1.12, 1.73, 16.5], [-4.1, 3.65, 16.5], [-4.27, 0.1, 16.5], [-8.37, 3.75, 19.75], [-5.38, 1.83, 19.76], [-5.22, 5.37, 19.75], [-6.33, 0.0, 21.18], [-6.33, 3.65, 21.19], [-7.44, 5.38, 22.63], [-7.26, 1.82, 22.62], [-4.28, 3.76, 22.63], [-8.37, 7.4, 7.51], [-5.39, 5.48, 7.51], [-5.22, 9.03, 7.51], [-9.49, -1.83, 8.94], [-6.32, 7.3, 8.95], [-7.44, -1.92, 10.38], [-10.42, -0.0, 10.38], [-10.59, -3.55, 10.38], [-5.21, 5.57, 13.63], [-5.39, -1.82, 13.63], [-8.38, 7.2, 13.63], [-6.32, 7.3, 15.06], [-6.32, 0.0, 15.07], [-4.28, 7.21, 16.5], [-7.26, -1.83, 16.5], [-7.43, 5.58, 16.5], [-11.53, -1.73, 19.76], [-8.55, 7.31, 19.75], [-8.38, -0.1, 19.75], [-9.49, 5.48, 21.18], [-9.49, -1.83, 21.19], [-10.6, -0.1, 22.63], [-10.41, 7.3, 22.63], [-7.44, -1.72, 22.61], [-14.69, -3.55, 7.51], [-11.71, 5.48, 7.51], [-11.54, -1.93, 7.51], [-15.81, -1.83, 8.94], [-12.65, -3.65, 8.95], [-13.76, -1.92, 10.38], [-0.94, 5.47, 10.38], [-1.11, 1.93, 10.38], [-11.53, 5.57, 13.63], [-11.71, -1.82, 13.63], [-14.7, -3.75, 13.63], [-12.65, -3.65, 15.06], [-12.65, 0.0, 15.07], [-10.6, 7.21, 16.5], [-13.59, -1.83, 16.5], [-13.76, 5.58, 16.5], [-2.04, 3.75, 19.77], [-14.87, -3.65, 19.77], [-14.71, -0.1, 19.77], [-15.81, -5.48, 21.2], [0.0, 3.65, 21.21], [-1.12, 5.38, 22.65], [-0.94, 1.82, 22.64], [-13.75, -1.72, 22.63], [-2.05, 7.4, 7.51], [-14.87, 0.0, 7.51], [-14.7, 3.55, 7.51], [-3.16, 9.13, 8.94], [0.0, 7.3, 8.95], [-1.12, 9.03, 10.38], [-4.1, -0.0, 10.38], [-4.27, 7.41, 10.38], [-14.69, 0.1, 13.63], [-14.87, 3.66, 13.63], [-2.05, 7.2, 13.63], [-15.81, 1.83, 15.06], [0.0, 10.95, 15.07], [-13.76, 1.73, 16.5], [-0.94, 9.12, 16.5], [-1.11, 5.58, 16.5], [-5.2, -1.73, 19.76], [-2.22, 7.31, 19.76], [-2.05, -0.1, 19.76], [-3.17, 5.48, 21.19], [-3.16, 9.13, 21.2], [-4.28, -0.11, 22.65], [-4.1, 7.3, 22.63], [-1.11, 9.23, 22.64], [-5.13, 4.32, 42.2], [-7.1, -2.32, 42.9], [-7.1, 7.51, 40.72], [-5.12, 6.1, 40.58], [-5.12, 4.74, 38.55], [-7.1, -2.14, 38.6], [-7.1, 7.5, 36.54], [-5.12, 6.1, 36.54], [-5.12, 4.76, 34.5], [-7.1, -2.11, 34.5], [-7.1, 7.5, 32.46], [-5.12, 6.1, 32.46], [-5.12, 4.74, 30.45], [-7.1, -2.14, 30.4], [-7.1, 7.52, 28.31], [-5.12, 6.11, 28.41], [-5.12, 4.34, 26.78], [-7.1, -2.32, 26.12], [-5.13, -1.16, 42.2], [-7.1, 3.16, 42.9], [-7.1, 2.04, 40.72], [-5.12, 0.63, 40.58], [-5.12, -0.74, 38.55], [-7.1, 3.33, 38.6], [-7.1, 2.02, 36.54], [-5.12, 0.63, 36.54], [-5.12, -0.72, 34.5], [-7.1, 3.36, 34.5], [-7.1, 2.02, 32.46], [-5.12, 0.63, 32.46], [-5.12, -0.73, 30.45], [-7.1, 3.34, 30.4], [-7.1, 2.05, 28.29], [-5.12, 0.64, 28.41], [-5.12, -1.14, 26.78], [-7.1, 3.18, 26.1], [-9.08, 4.32, 42.2], [-11.05, -2.32, 42.9], [-11.05, -3.44, 40.72], [-9.08, 6.1, 40.58], [-9.07, 4.74, 38.55], [-11.05, -2.14, 38.6], [-11.05, -3.46, 36.54], [-9.07, 6.1, 36.54], [-9.07, 4.76, 34.5], [-11.05, -2.11, 34.5], [-11.05, -3.46, 32.46], [-9.07, 6.1, 32.46], [-9.08, 4.75, 30.45], [-11.05, -2.14, 30.39], [-11.06, -3.43, 28.28], [-9.08, 6.11, 28.41], [-9.08, 4.34, 26.79], [-11.06, -2.3, 26.09], [-9.08, -1.16, 42.2], [-11.05, 3.16, 42.9], [-11.05, 2.04, 40.72], [-9.08, 0.63, 40.58], [-9.07, -0.74, 38.55], [-11.05, 3.33, 38.6], [-11.05, 2.02, 36.54], [-9.07, 0.63, 36.54], [-9.07, -0.72, 34.5], [-11.05, 3.36, 34.5], [-11.05, 2.02, 32.46], [-9.07, 0.63, 32.46], [-9.07, -0.73, 30.45], [-11.05, 3.34, 30.4], [-11.05, 2.04, 28.3], [-9.07, 0.63, 28.41], [-9.08, -1.14, 26.79], [-11.06, 3.16, 26.11], [-13.03, 4.32, 42.2], [-15.01, -2.32, 42.9], [-15.0, -3.44, 40.72], [-13.03, 6.1, 40.58], [-13.03, 4.74, 38.55], [-15.0, -2.14, 38.6], [-15.0, -3.46, 36.54], [-13.03, 6.1, 36.54], [-13.03, 4.76, 34.5], [-15.0, -2.11, 34.5], [-15.0, -3.46, 32.46], [-13.03, 6.1, 32.46], [-13.03, 4.75, 30.45], [-15.01, -2.14, 30.4], [-15.0, -3.43, 28.29], [-13.03, 6.11, 28.41], [-13.03, 4.34, 26.78], [-15.0, -2.31, 26.1], [-13.03, -1.16, 42.2], [-15.01, 3.16, 42.9], [-15.0, 2.04, 40.72], [-13.03, 0.63, 40.58], [-13.03, -0.74, 38.55], [-15.0, 3.33, 38.6], [-15.0, 2.02, 36.54], [-13.03, 0.63, 36.54], [-13.03, -0.72, 34.5], [-15.0, 3.36, 34.5], [-15.0, 2.02, 32.46], [-13.03, 0.63, 32.46], [-13.03, -0.73, 30.45], [-15.0, 3.33, 30.39], [-15.01, 2.05, 28.28], [-13.03, 0.63, 28.41], [-13.03, -1.13, 26.78], [-15.01, 3.17, 26.09], [-1.17, 9.8, 42.2], [-3.15, 3.16, 42.9], [-3.15, 2.04, 40.72], [-1.17, 0.63, 40.58], [-1.17, 10.22, 38.55], [-3.15, 3.33, 38.6], [-3.15, 2.02, 36.54], [-1.17, 0.63, 36.54], [-1.17, 10.24, 34.5], [-3.15, 3.36, 34.5], [-3.15, 2.02, 32.46], [-1.17, 0.63, 32.46], [-1.17, 10.22, 30.45], [-3.14, 3.34, 30.4], [-3.14, 2.04, 28.29], [-1.17, 0.63, 28.41], [-1.17, 9.82, 26.78], [-3.14, 3.16, 26.1], [-1.17, 4.32, 42.2], [-3.15, 8.64, 42.9], [-3.15, 7.51, 40.72], [-1.17, 6.1, 40.58], [-1.17, 4.74, 38.55], [-3.15, 8.81, 38.6], [-3.15, 7.5, 36.54], [-1.17, 6.1, 36.54], [-1.17, 4.76, 34.5], [-3.15, 8.84, 34.5], [-3.15, 7.5, 32.46], [-1.17, 6.1, 32.46], [-1.17, 4.75, 30.45], [-3.15, 8.81, 30.4], [-3.14, 7.53, 28.29], [-1.17, 6.11, 28.4], [-1.17, 4.34, 26.78], [-3.14, 8.65, 26.1]], "largest_force_eV_per_A": 0.057}, "run_times": ["structure search with the learned potential PET-MAD and D3 (264 atoms): 519 s on 16 vCPUs (AMD EPYC).", "r²SCAN+rVV10 potentials and edges of a bulk crystal in our DFT code, 2 runs (2 to 8 atoms): 4 to 20 s each on 16 vCPUs (AMD EPYC, Intel Xeon).", "HSE06 band edges of a bulk crystal in our DFT code, 2 runs (2 to 8 atoms): 6 to 19 s each on 16 vCPUs (AMD EPYC).", "r²SCAN+rVV10 relaxation of a slab in our DFT code (264 atoms): 998 s on 60 vCPUs (Intel Xeon).", "r²SCAN+rVV10 single point of a slab in our DFT code (264 atoms): 719 s on 60 vCPUs (Intel Xeon).", "r²SCAN+rVV10 relaxation of a slab in our DFT code, 2 runs (120 to 144 atoms): 77 to 276 s each on 16 vCPUs (Intel Xeon).", "r²SCAN+rVV10 single point of a slab in our DFT code, 2 runs (120 to 144 atoms): 106 to 112 s each on 16 vCPUs (Intel Xeon)."]}